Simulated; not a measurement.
{"series": "Adsorption of the disubstituted silanes, SiH2X2, on a free monolayer of MoS₂, with one top S in 16 missing", "what_changes": "the group X", "about": "These values are gathered from the members' own records, and the series may have further members that aren't given here. A pair of members is compared in the methods that have both. The methods disagree on it if two put it in opposite orders, each by more than any stated margin, and it's otherwise too close to tell if one is within that margin. Signs are counted likewise. A percentage is null where the mean size is within the margin. Agreement between methods doesn't show that they're right.", "quantities": [{"quantity": "adsorption energy, in eV", "methods_and_checks": ["Plane-wave PAW DFT, with one adsorbate in a periodic slab's cell. A learned potential proposed the poses, r²SCAN+rVV10 relaxed the best, and the other functionals took its lowest structure, which they relaxed again on metals and left as it was elsewhere, so another form may be lower in them. Each value is for the lowest structure found in which the adsorbate stays whole, counted from the clean slab and the free adsorbate, and is negative for binding. A member that reacted in every start, or in effect in its lowest structure, is missing. Reactions weren't searched for and no barrier was calculated, so a member with no remark on a lower product may be only metastable too. Members can also differ in their cell, as each one's coverage shows, and unlike surfaces in their slab's thickness and in how fully they're ended."], "members": [{"member": "SiH2Cl2", "note": "0.7 per nm²; no bond to the surface; its class is unchecked against measurements", "r²SCAN+rVV10": -0.37, "rev-vdW-DF2": -0.36, "RPBE-D3": -0.41, "HSE06-D3": -0.58, "ωB97M-V": -0.47}, {"member": "SiH2I2", "note": "0.7 per nm²; no bond to the surface; its class is unchecked against measurements", "r²SCAN+rVV10": -0.51, "rev-vdW-DF2": -0.5, "RPBE-D3": -0.61, "HSE06-D3": -0.9, "ωB97M-V": -0.66}, {"member": "SiH2(NEt2)2", "note": "0.7 per nm²; no bond to the surface; its class is unchecked against measurements; its own record has a doubt", "r²SCAN+rVV10": -0.76, "rev-vdW-DF2": -0.74, "RPBE-D3": -0.83, "HSE06-D3": -1.03}, {"member": "SiH2(NHtBu)2", "note": "0.7 per nm²; hydrogen-bonded; its class is unchecked against measurements", "r²SCAN+rVV10": -0.69, "rev-vdW-DF2": -0.68, "RPBE-D3": -0.77, "HSE06-D3": -0.99, "ωB97M-V": -0.85}], "agreement": {"margin": 0.05, "all methods": {"on_each_member's_sign": {"agree": 4, "disagree": 0}, "on_each_pair's_order": {"agree": 5, "disagree": 0, "too_close_to_tell": 1}}, "rev-vdW-DF2 against r²SCAN+rVV10": {"on_each_member's_sign": {"agree": 4, "disagree": 0}, "on_each_pair's_order": {"agree": 6, "disagree": 0}, "mean_difference": 0.0125, "mean_absolute_difference_as_percent_of_the_mean_size": 2.1, "mean_absolute_difference_in_changes_between_members_as_percent_of_their_mean_size": 2.2}, "RPBE-D3 against r²SCAN+rVV10": {"on_each_member's_sign": {"agree": 4, "disagree": 0}, "on_each_pair's_order": {"agree": 6, "disagree": 0}, "mean_difference": -0.0725, "mean_absolute_difference_as_percent_of_the_mean_size": 12.4, "mean_absolute_difference_in_changes_between_members_as_percent_of_their_mean_size": 14.1}, "HSE06-D3 against r²SCAN+rVV10": {"on_each_member's_sign": {"agree": 4, "disagree": 0}, "on_each_pair's_order": {"agree": 5, "disagree": 0, "too_close_to_tell": 1}, "mean_difference": -0.292, "mean_absolute_difference_as_percent_of_the_mean_size": 50.2, "mean_absolute_difference_in_changes_between_members_as_percent_of_their_mean_size": 42.2}, "ωB97M-V against r²SCAN+rVV10": {"on_each_member's_sign": {"agree": 3, "disagree": 0}, "on_each_pair's_order": {"agree": 3, "disagree": 0}, "mean_difference": -0.137, "mean_absolute_difference_as_percent_of_the_mean_size": 26.1, "mean_absolute_difference_in_changes_between_members_as_percent_of_their_mean_size": 18.8}}}]}